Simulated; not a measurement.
{"material": "R-3m RbSmO₂(0001) on R-3m GeSb₂Te₄(0001)", "family": "junctions of semiconductors and insulators", "design": {"substrate": "GeSb2Te4", "film": "RbSmO2", "fit": 1}, "method": "One abrupt interface between two stoichiometric slabs in vacuum, at 0 K, with the film strained to the substrate. Indices are on the axes of each space group's standard setting. Each crystal was relaxed beforehand in r²SCAN+rVV10 in VASP. The learned potential PET-MAD ranked its faces and endings, and with D3 chose the arrangement, and but for magnetic metals and some other magnets set the film's thinning and inner displacements and each slab's far face, which DFT holds as they are. r²SCAN+rVV10 in our DFT code (PAW, 480 eV, dipole correction) relaxed up to 6 Å on each side of the interface, and the same atoms of each slab alone, for up to three pairs of endings. The values are those of the pair with the highest work of separation less the cost of its two cuts, which is the potential's less what the bare slabs gain in DFT. Band edges are those of the unstrained bulk crystals in HSE06, plus any spin–orbit shift, lined up by the atoms' potentials in each slab's middle, and followed to the interface along any field there. The spin–orbit shifts of GeSb₂Te₄ are HSE06's own, on that build. They're how far the whole zone's edges move, against the mean potential, when the coupling is turned on. The spin–orbit shifts of RbSmO₂ are from r²SCAN in VASP.", "check_against_measurements": {"summary": "The valence offsets were compared with published measurements on 103 pairs, whatever face was measured, and the conduction offsets on 40, many of them derived from measured gaps. They were 0.91 and 0.93 eV off (root mean square). Half of the valence offsets were within 0.38 eV, but 19 missed by over 1 eV, and the worst by 3.9 eV. Sorted afterwards, those with a face that is said to be made neutral by a partly filled plane, or with a warning of a field, did no better than predicting no change, and those with a gap of over 6 eV were about 1.2 eV off. The work and the dipole are unchecked. About a fifth of the library was added after this comparison: most of its magnets, ordered alloys and semimetals, every crystal of over 24 atoms, and those with Pr, Nd or a noble gas.", "properties": {"valence offset": {"bar": "missed, with a mean error in a change of 0.92 eV, against a bar of 0.35 and 1.76 for predicting no change", "least_change_taken_as_resolved": "0.95 eV"}, "conduction offset": {"bar": "missed, with a mean error in a change of 0.70 eV, against a bar of 0.35 and 1.42 for predicting no change", "least_change_taken_as_resolved": "0.95 eV"}}}, "known_limit": "Where our DFT code holds a lanthanide's 4f shell in the core, it uses pslibrary's PAW files with an added f projector. That projector was set by agreement with VASP, so a repeat in VASP isn't wholly independent. Our DFT code often warns that a k-mesh, which is shifted off Γ, lacks the crystal's symmetry. For 107 bulk crystals with that warning, the HSE06 gaps were within 0.1 eV of VASP's. Its effect on the slabs is untested.", "warnings": ["The 4f electrons of Sm are held in the core, as for a trivalent atom, by pslibrary's PAW files with an added f projector that was set by agreement with VASP.", "GeSb₂Te₄ is a small ordered cell, which stands for a crystal whose mixed atoms are usually disordered. Its gap and band edges may differ from a random one's by a few tenths of an eV.", "Nothing tests how far the two crystals would react in time, or whether this interface could be grown. Other faces, endings or oxygen contents can give very different values."], "caution": "Some of these results are doubtful; see the notes after them.", "substrate": {"formula": "GeSb2Te4", "space_group": "R-3m", "lattice_lengths_A": [4.26, 4.26, 41.25], "face": "(0001)", "cells_in_the_ending": 1, "outer_planes_before_relaxing": "Te, Sb at 1.7 Å", "on_the_relaxed_bare_face": "each element's outermost atom lies at a depth of 0.0 Å for Te, 1.7 Å for Sb and 5.4 Å for Ge", "hse06_gap_eV": 0.12, "r2scan_rvv10_gap_without_spin_orbit_coupling_eV": 0.31, "spin_orbit_coupling_included": true, "bare_ionisation_energy_eV": 4.57, "bare_electron_affinity_eV": 4.44}, "film": {"formula": "RbSmO2", "space_group": "R-3m", "lattice_lengths_A": [3.572, 3.572, 19.51], "face": "(0001)", "cells_in_the_ending": 2, "outer_planes_before_relaxing": "Rb, O₂ at 2.1 Å", "on_the_relaxed_bare_face": "each element's outermost atom lies at a depth of 0.0 Å for Rb, 1.7 Å for O and 2.8 Å for Sm", "note": "The lattice lengths are the unstrained crystal's, and the bare levels the strained film's.", "hse06_gap_eV": 4.88, "r2scan_rvv10_gap_without_spin_orbit_coupling_eV": 3.89, "spin_orbit_coupling_included": true, "bare_ionisation_energy_eV": 2.67, "bare_electron_affinity_eV": -2.21}, "fit": "4 cells of RbSmO₂(0001) on 3 of GeSb₂Te₄(0001), with [11-20] along [10-10], in 47.1 Å² and 90 atoms; the film is strained by +3.3% and +3.3% in the plane and −1.4% along its normal", "values": {"valence_offset_eV": -0.48, "conduction_offset_eV": 4.28, "work_of_separation_J_per_m2": 0.29, "shortest_distance_across_A": 3.72, "interface_dipole_eV": -2.38, "alignment": "straddling (type I), with the lower conduction edge in GeSb₂Te₄ and the higher valence edge in GeSb₂Te₄"}, "standard_errors": {}, "definitions": {"valence_offset_eV": "The film's valence edge less the substrate's.", "conduction_offset_eV": "The film's conduction edge less the substrate's.", "work_of_separation_J_per_m2": "The energy to part the interface into two relaxed slabs, with the film still strained.", "shortest_distance_across_A": "The shortest distance between an atom of the substrate and one of the film.", "interface_dipole_eV": "How far joining raises the film's levels against the substrate's, from where a common vacuum level puts them."}, "search": ["the learned potential PET-MAD, with D3's dispersion, relaxed 32 placings, and has a work of separation of 0.49 J/m² for this one", "GeSb₂Te₄ ends, before relaxing and in one cell of its face, in Te, Sb at 1.7 Å", "RbSmO₂(0001) is made neutral by a partly filled outer plane, and ends, before relaxing and in 2 cells of its face, in Rb, O₂ at 2.1 Å", "the potential has no spin, and was given Y in place of Sm"], "other_endings": [], "bonding": "shortest distance across 3.72 Å (Rb–Te, the film's atom first); contacts within 1.17 times their covalent radii and 0.7 Å of both atoms' shortest: Rb–Te 8.5 per nm² at 3.72–4.13 Å", "structure": {"cell_A": [[0.0, 7.378, 0.0], [-6.39, -3.689, 0.0], [0.0, 0.0, 60.48]], "symbols": "Te Sb Te Ge Te Sb Te Te Sb Te Ge Te Sb Te Te Sb Te Ge Te Sb Te Te Sb Te Ge Te Sb Te Te Sb Te Ge Te Sb Te Te Sb Te Ge Te Sb Te Rb O O Sm Sm O O Rb Rb O O Sm Sm O O Rb Rb O O Sm Sm O O Rb Rb O O Sm Sm O O Rb Rb O O Sm Sm O O Rb Rb O O Sm Sm O O Rb", "substrate_atoms": 42, "positions_from_the_learned_potential_A": [[-4.26, 2.46, 7.19], [-2.12, 1.23, 8.89], [-4.26, 0.0, 10.9], [-4.26, 2.46, 12.55], [-2.13, 1.23, 14.24], [-2.13, 3.69, 16.25], [-4.26, 2.46, 17.95], [-2.13, 1.23, 20.91], [-4.26, 0.0, 22.61], [-4.26, 2.46, 24.62], [-2.13, 1.23, 26.3], [-2.13, 3.7, 27.99], [-4.25, 2.48, 29.97], [-2.13, 1.23, 31.7], [-6.39, -1.23, 7.19], [-4.25, 4.92, 8.89], [-6.39, -3.69, 10.9], [-6.39, -1.23, 12.55], [-4.26, 4.92, 14.24], [-4.26, -0.0, 16.25], [-6.39, -1.23, 17.95], [-4.26, -2.46, 20.91], [-6.39, -3.69, 22.61], [-6.39, -1.23, 24.62], [-4.26, -2.46, 26.3], [-4.26, 0.01, 27.99], [-6.39, -1.26, 29.96], [-4.28, -2.45, 31.73], [-2.13, 6.15, 7.19], [-6.38, 1.23, 8.89], [-2.13, 3.69, 10.9], [-2.13, 6.15, 12.55], [-0.0, 4.92, 14.24], [-0.0, 7.38, 16.25], [-2.13, 6.15, 17.95], [-0.0, 4.92, 20.91], [-2.13, 3.69, 22.61], [-2.13, -1.23, 24.62], [-0.0, 4.92, 26.3], [-0.0, 7.37, 28.0], [-2.16, -1.23, 29.97], [-0.0, 4.92, 31.62], [-6.27, 3.08, 53.29], [-4.33, 3.07, 51.38], [-0.97, 1.23, 51.52], [-2.16, -0.62, 50.46], [-5.31, -2.46, 50.34], [-0.04, 6.76, 49.28], [-3.15, 1.23, 49.34], [-1.07, 1.24, 47.27], [-4.26, 3.08, 47.27], [-5.33, -2.45, 45.21], [-2.13, -0.61, 45.21], [-3.2, 1.24, 44.06], [-0.0, 6.77, 44.06], [-1.07, 1.23, 42.91], [-4.26, 3.08, 42.91], [-2.13, -0.61, 40.86], [-5.33, -2.45, 40.86], [-6.37, 3.08, 38.93], [-3.24, 4.92, 38.86], [-4.21, 3.08, 37.68], [-1.07, 1.23, 37.81], [-2.07, -0.61, 36.81], [-5.4, -2.45, 36.69], [-0.13, 6.8, 34.8], [-6.27, -0.61, 53.29], [-4.33, -0.61, 51.38], [-0.97, 4.92, 51.52], [-2.16, 3.07, 50.46], [-5.31, 1.23, 50.34], [-0.04, 3.07, 49.28], [-3.15, 4.92, 49.34], [-1.07, 4.92, 47.27], [-4.26, -0.61, 47.27], [-5.33, 1.23, 45.21], [-2.13, 3.08, 45.21], [-3.2, 4.92, 44.06], [-0.0, 3.08, 44.06], [-1.07, 4.92, 42.91], [-4.26, -0.61, 42.91], [-2.13, 3.08, 40.86], [-5.33, 1.24, 40.86], [-6.36, -0.61, 38.93], [-3.23, 1.23, 38.87], [-4.22, -0.61, 37.67], [-1.06, 4.93, 37.8], [-2.07, 3.08, 36.81], [-5.41, 1.23, 36.68], [-0.18, 3.03, 34.79]], "relaxed_positions_A": [[-4.26, 2.46, 7.19], [-2.12, 1.23, 8.89], [-4.26, 0.0, 10.9], [-4.26, 2.46, 12.55], [-2.13, 1.23, 14.24], [-2.13, 3.69, 16.25], [-4.26, 2.46, 17.95], [-2.13, 1.23, 20.91], [-4.26, 0.0, 22.61], [-4.26, 2.46, 24.62], [-2.13, 1.23, 26.3], [-2.13, 3.69, 27.99], [-4.25, 2.48, 29.96], [-2.12, 1.23, 31.7], [-6.39, -1.23, 7.19], [-4.25, 4.92, 8.89], [-6.39, -3.69, 10.9], [-6.39, -1.23, 12.55], [-4.26, 4.92, 14.24], [-4.26, 0.0, 16.25], [-6.39, -1.23, 17.95], [-4.26, -2.46, 20.91], [-6.39, -3.69, 22.61], [-6.39, -1.23, 24.62], [-4.26, -2.46, 26.3], [-4.26, 0.0, 27.99], [-6.4, -1.26, 29.97], [-4.26, -2.46, 31.7], [-2.13, 6.15, 7.19], [-6.38, 1.23, 8.89], [-2.13, 3.69, 10.9], [-2.13, 6.15, 12.55], [0.0, 4.92, 14.24], [0.0, 7.38, 16.25], [-2.13, 6.15, 17.95], [0.0, 4.92, 20.91], [-2.13, 3.69, 22.61], [-2.13, -1.23, 24.62], [0.0, 4.92, 26.3], [-0.0, 7.37, 28.0], [-2.15, -1.21, 29.96], [0.01, 4.92, 31.61], [-6.26, 3.08, 53.41], [-4.32, 3.07, 51.49], [-0.96, 1.23, 51.63], [-2.15, -0.62, 50.57], [-5.3, -2.46, 50.46], [-0.03, 6.76, 49.4], [-3.14, 1.23, 49.45], [-1.06, 1.23, 47.38], [-4.25, 3.08, 47.38], [-5.32, -2.46, 45.33], [-2.12, -0.61, 45.33], [-3.19, 1.23, 44.18], [0.01, 6.77, 44.18], [-1.06, 1.23, 43.03], [-4.25, 3.08, 43.03], [-2.12, -0.61, 40.97], [-5.32, -2.46, 40.97], [-6.34, 3.08, 38.97], [-3.24, 4.92, 38.89], [-4.23, 3.08, 37.7], [-1.07, 1.23, 37.86], [-2.05, -0.61, 36.78], [-5.42, -2.46, 36.64], [-0.13, 6.79, 34.82], [-6.26, -0.61, 53.41], [-4.32, -0.62, 51.49], [-0.96, 4.92, 51.63], [-2.15, 3.07, 50.57], [-5.3, 1.23, 50.46], [-0.03, 3.07, 49.4], [-3.14, 4.92, 49.45], [-1.06, 4.92, 47.38], [-4.25, -0.61, 47.38], [-5.32, 1.23, 45.33], [-2.12, 3.08, 45.33], [-3.19, 4.92, 44.18], [0.01, 3.08, 44.18], [-1.06, 4.92, 43.03], [-4.25, -0.61, 43.03], [-2.12, 3.08, 40.97], [-5.32, 1.23, 40.97], [-6.34, -0.61, 38.97], [-3.24, 1.23, 38.9], [-4.23, -0.61, 37.7], [-1.07, 4.92, 37.85], [-2.05, 3.07, 36.78], [-5.42, 1.23, 36.63], [-0.13, 3.05, 34.82]], "largest_force_eV_per_A": 0.036}, "notes_on_the_results": {"warnings": ["Spin–orbit coupling may close or invert GeSb₂Te₄'s gap, so its edges may be out by a few tenths of an eV.", "In the slab of RbSmO₂, the elements' potentials have shifted from the bulk's by amounts that differ by 0.41 eV, and their mean places its edges.", "Alone, the slab of RbSmO₂ has states deep in its gap, as a face that isn't fully reconstructed does. Its bare levels, the dipole and the work may therefore be far from a real surface's, and so may the line-up where the crystals hardly bond.", "The joined cell has next to no gap in r²SCAN, so the offsets depend on how the states there are filled.", "The comparison with measurements had no search of the whole zone, and took every spin–orbit shift from r²SCAN, so it doesn't test how the edges of GeSb₂Te₄ are found here."]}, "run_times": ["structure search with the learned potential PET-MAD and D3 (90 atoms): 156 s on 16 vCPUs (AMD EPYC).", "r²SCAN+rVV10 potentials and edges of a bulk crystal in our DFT code, 2 runs (4 to 7 atoms): 6 to 18 s each on 16 vCPUs (Intel Xeon).", "HSE06 band edges of a bulk crystal in our DFT code (7 atoms): 31 s on 16 vCPUs (AMD EPYC).", "HSE06 band edges of a bulk crystal in our DFT code (4 atoms): 40 s on 16 vCPUs (AMD EPYC).", "r²SCAN+rVV10 relaxation of a slab in our DFT code, 3 runs (42 to 90 atoms): 52 to 2,172 s each on 16 vCPUs (AMD EPYC, Intel Xeon).", "r²SCAN+rVV10 single point of a slab in our DFT code, 3 runs (42 to 90 atoms): 33 to 989 s each on 16 vCPUs (AMD EPYC, Intel Xeon).", "HSE06 band edges of GeSb₂Te₄, at listed points and over the zone, in our DFT code (7 atoms): 35 s on 16 vCPUs (Intel Xeon).", "HSE06 band edges of GeSb₂Te₄ over the zone, without and with spin–orbit coupling, each started from r²SCAN, in our DFT code (7 atoms): 131 s on 16 vCPUs (Intel Xeon).", "HSE06 band edges of RbSmO₂, at listed points and over the zone, in our DFT code (4 atoms): 9 s on 16 vCPUs (AMD EPYC)."]}